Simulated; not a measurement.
{"property": "ideal shear strength", "host": "IrAl3", "host_structure": "Na3As-type", "load": "shear on (1 1 -2 0) along [1 -1 0 0]", "series": ["Ideal strengths of Na3As-type IrAl3", "The ideal strength of Na3As-type crystals in shear on (1 1 -2 0) along [1 -1 0 0]"], "definition": "The crystal's (1 1 -2 0) planes, whose normal is z, are sheared evenly towards [1 -1 0 0], which is x, with its atoms and the other five stresses relaxed. The ideal strength is the first peak of the true stress against the engineering strain, along a path that keeps the cell's periodicity and the symmetry that the load leaves. It is an upper bound for a crystal with no defects, and real ones usually fail far below it.", "method": "r²SCAN, PBEsol and RPBE each relaxed the crystal and followed its own path, in VASP 6.6.1 (a patched build), in a cell of 8 atoms with 1,029 k-points and Methfessel–Paxton smearing of 0.2 eV. All values are from plane waves to 600 eV and the PAW datasets Ir_sv_GW and Al. Stresses were corrected for the basis's Pulay stress. An optimiser of ours relaxed whatever the load's symmetry leaves free, until what was left should change the stress by about 1% or 0.02 GPa, though a point, even the peak, can be some 6% high where the crystal is about to give way. The highest point was then nudged, within that symmetry, and relaxed again more tightly. A fall of under 2% or 0.12 GPa isn't counted as a peak. The peak is the highest calculated point, so its strain can be off by half a step, and its stress can be about 2% low. The runs had no spin, and at the highest stress a start from parallel moments found no lower state. r²SCAN's path was tested near its highest stress, and further back if it was unstable there. The test took the phonons by finite displacements (Phonopy), at the 2 wavevectors of a supercell of 16 atoms with 160 k-points, and long waves in every direction from the elastic constants under that stress. It misses instabilities at other wavevectors, and any that has healed by that strain. Wavevectors are in the conventional cell's reciprocal vectors. There is no spin–orbit coupling, zero-point motion or temperature.", "known_errors": "On the cases calculated so far, the main method missed its check against published measurements, most of them taken from abstracts or at second hand: a crystal's lowest limit in shear differed from the stress at an indenter's first pop-in by 38% (1.9 GPa) at the median of 22 crystals, and was the higher in 12, and the order was right in 83% of the pairs whose measurements differ by over 30%. In a sample of cases, a finer k-mesh with less smearing moved most peaks by under 1%, but several metals' by up to 7%. Where a curve pauses, the mesh can also decide whether that pause counts as the first peak, and so change the value severalfold. Single points in a second code, our DFT code, on the same structures gave most peak stresses within 2%, and all over 1 GPa within 6%. A metal's first slope is less certain than its peak. ", "peak_stress_GPa": {"r2SCAN": 8.68, "PBEsol": 6.36, "RPBE": 5.49}, "agreement": "The methods span 3.19 GPa, or 47% of their mean size.", "strain_at_the_peak_percent": {"r2SCAN": 19.2, "PBEsol": 17.5, "RPBE": 17.5}, "how_the_path_ends": {"r2SCAN and PBEsol": "The stress passes through a smooth peak.", "RPBE": "The stress falls steeply or the crystal gives way between the peak and a strain of 17.9%."}, "earlier_instability": "In r²SCAN no tested phonon or long wave is clearly unstable at a strain of 18.7%, where the stress is 100% of its highest.", "peak_stress_over_modulus_under_this_load_r2SCAN": 0.226, "unstrained_crystal": {"space_group": "P6_3/mmc (194)", "conventional_cell_to_which_the_indices_refer": {"r2SCAN": {"a_ang": 4.267, "c_ang": 7.737, "gamma": 120.0}, "PBEsol": {"a_ang": 4.269, "c_ang": 7.735, "gamma": 120.0}, "RPBE": {"a_ang": 4.319, "c_ang": 7.83, "gamma": 120.0}}, "modulus_under_this_load_from_the_elastic_constants_r2SCAN_GPa": 38, "the_same_from_a_parabola_through_the_path's_first_three_points_r2SCAN_GPa": 34, "structure_r2SCAN": {"cell_ang": [[3.696, 0.0, 2.134], [-3.696, 0.0, 2.134], [0.0, -7.737, 0.0]], "atoms_ang": ["Ir -1.232 -1.934 2.134", "Ir 1.232 -5.803 2.134", "Al 0.000 -1.934 0.000", "Al 0.000 -5.803 0.000", "Al -1.232 -4.486 2.134", "Al 1.232 -0.618 2.134", "Al 1.232 -3.251 2.134", "Al -1.232 -7.119 2.134"]}}, "path_r2SCAN": {"columns": ["strain_percent", "stress_GPa", "energy_meV_per_atom", "volume_change_percent", "strain_along_z_percent", "the_Ir–Al_bond_that_stretches_most_ang"], "rows": ["0.0 | 0.0 | 0.0 | 0.0 | 0.0 | 2.793", "1.4 | 0.53 | 0.4 | 0.0 | 0.0 | 2.819", "3.5 | 1.57 | 2.4 | 0.1 | 0.0 | 2.861", "7.0 | 3.46 | 10.9 | 0.4 | 0.5 | 2.951", "10.5 | 4.86 | 24.9 | 1.0 | 1.5 | 3.071", "14.0 | 6.68 | 44.1 | 1.6 | 2.4 | 3.181", "17.5 | 8.27 | 69.1 | 2.4 | 3.2 | 3.292", "18.7 | 8.65 | 78.5 | 2.6 | 3.5 | 3.33", "19.2 | 8.68 | 83.5 | 2.8 | 3.7 | 3.356", "19.7 | 8.4 | 87.2 | 3.0 | 4.0 | 3.386", "20.1 | 4.48 | 89.8 | 3.7 | 5.4 | 3.554", "21.0 | 3.35 | 93.2 | 4.0 | 5.8 | 3.619"]}, "tests_of_stability_r2SCAN": {"columns": ["strain_percent", "lowest_phonon", "stiffness_of_the_softest_long_wave_GPa"], "rows": ["18.7 | 1.35 THz at q = (0, 0, 0.5) | 15.6"]}, "path_PBEsol_strain_percent_and_stress_GPa": "0.0 0.0; 1.4 0.37; 3.5 1.06; 7.0 2.45; 10.5 3.49; 14.0 5.0; 17.1 6.25; 17.5 6.36; 18.4 6.17; 19.2 2.42; 21.0 1.01", "path_RPBE_strain_percent_and_stress_GPa": "0.0 0.0; 1.4 0.3; 3.5 0.87; 7.0 2.04; 10.5 2.96; 14.0 4.4; 17.5 5.49; 17.9 3.0", "at_the_highest_stress_r2SCAN": {"space_group": "P2_1/m (11)", "stresses_xx_yy_zz_yz_xz_xy_GPa_tension_positive": [0.0, -0.02, 0.0, 0.0, 8.68, 0.0], "bonds_in_the_cell_with_their_lengths_unstrained_and_here_ang": ["4 Ir–Al: 2.79 to 3.36", "4 Al–Al: 2.79 to 2.95", "2 Al–Al: 2.76 to 2.89", "2 Ir–Al: 2.46 to 2.56", "2 Al–Al: 2.63 to 2.73", "2 Ir–Al: 2.46 to 2.54", "4 Al–Al: 2.79 to 2.87", "4 more sets", "2 Al–Al: 2.76 to 2.70", "4 Ir–Al: 2.79 to 2.65", "4 Ir–Al: 2.79 to 2.58"], "structure": {"cell_ang": [[4.065, 0.0, 2.213], [-3.244, 0.0, 2.213], [0.0, -7.754, 0.0]], "atoms_ang": ["Ir -0.611 -1.939 2.524", "Ir 1.433 -5.816 1.903", "Al 0.098 -1.939 0.152", "Al -0.098 -5.816 -0.152", "Al -0.818 -4.451 2.161", "Al 1.640 -0.574 2.266", "Al 1.640 -3.303 2.266", "Al -0.818 -7.180 2.161"]}}, "run_times": ["r²SCAN relaxation of the crystal, in VASP (8 atoms): 430 s on 32 vCPUs (AMD EPYC).", "r²SCAN relaxations along the path, in VASP, 4 runs (8 atoms): 413 to 1,575 s each on 32 vCPUs (AMD EPYC, Intel Xeon).", "r²SCAN single point at the peak, and a trial of moments, in VASP (8 atoms): 381 s on 32 vCPUs (AMD EPYC).", "r²SCAN phonons and stiffness of the unstrained crystal, in VASP (32 atoms): 3,572 s on 32 vCPUs (AMD EPYC).", "r²SCAN phonons and stiffness of the strained crystal, in VASP (16 atoms): 4,789 s on 32 vCPUs (Intel Xeon).", "PBEsol relaxation of the crystal, in VASP (8 atoms): 64 s on 32 vCPUs (AMD EPYC).", "PBEsol relaxations along the path, in VASP, 2 runs (8 atoms): 262 to 1,230 s each on 32 vCPUs (AMD EPYC).", "RPBE relaxation of the crystal, in VASP (8 atoms): 75 s on 32 vCPUs (AMD EPYC).", "RPBE relaxations along the path, in VASP, 2 runs (8 atoms): 732 to 1,321 s each on 32 vCPUs (AMD EPYC)."]}